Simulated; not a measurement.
{"property": "wetting of a surface by a metal: the energies of its first pseudomorphic layers", "metal": "Zn", "substrate": "Pd(100)", "series": ["Whole layers on Pd(100), by the metal", "Whole layers of Zn, by the substrate"], "slab": "The slab was cut from the bulk crystal, and its lowest 2 atoms are held. Its cell has 9 atoms.", "method": "Plane-wave PAW DFT, with a dipole correction, a 17×17 k-mesh and 0.15 eV of Gaussian smearing, from which the energies are extrapolated to none. r²SCAN+rVV10 (cutoff 450 eV) chose the structures. PBEsol (420 eV), rev-vdW-DF2 (420 eV) and RPBE (420 eV) relaxed those again wherever they give a value, with no wider search. Each of these has its own lattice constant. In the DFT code each final energy had a search for lower electronic states with collinear spins, which doesn't try every magnetic order. There is no spin–orbit, zero-point or thermal term, and no vibrations were calculated. The free atom is in each method's lowest state, which needn't be the real atom's.", "search": "Each layer has one atom in the face's smallest cell. It was relaxed from each deep hollow of the best stack so far. Each method then relaxed the best again from a shifted start with no symmetry, while the other places may be saddles. The buried layer began as the first, with its atom and the substrate's top one swapped. The face's smallest cell allows nothing with a longer period, such as a slightly denser or looser layer, a dislocation, a ripple, or an alloy or antiferromagnetic order within a layer, any of which could lie lower. The clean face is unreconstructed too, which favours wetting where the real one reconstructs.", "definitions": "A layer's energy is the best stack's with it less the best without it, for each atom, over the unstrained bulk metal. If the first is negative, a whole layer is lower than large islands on this bare surface, so the metal wets it in equilibrium. If it's positive, this pseudomorphic layer alone doesn't wet.", "known_errors": "This method missed our own mark against measurements. In r²SCAN+rVV10 the first layer's sign gave the observed growth in 29 of 35 pairs, and wrongly said 'wets' in 1 and 'does not wet' in 5, while guessing that metals alone are wetted gets 29. Most of the latter misses are cobalt's. Real growth needn't be in equilibrium, and no nitride or carbide was among those pairs. On twelve of their own faces, metals' layers, which should be zero, were within 0.04 eV of it (about 1% of their cohesive energies). The smallest cell can hold a layer that isn't stable. Growing a stack layer by layer can miss a lower one. ", "doubts": ["Some of these results are doubtful; see the notes after them."], "layers'_energies_over_the_bulk_metal_eV": {"layer 1": {"r²SCAN+rVV10": -1.06, "PBEsol": -1.07, "rev-vdW-DF2": -1.06, "RPBE": -0.94}, "layer 2": {"r²SCAN+rVV10": 0.06, "PBEsol": 0.06, "rev-vdW-DF2": 0.03, "RPBE": 0.04}, "layer 3": {"r²SCAN+rVV10": 0.07, "PBEsol": 0.07, "rev-vdW-DF2": 0.06, "RPBE": 0.06}}, "agreement_on_the_sign": {"layer 1": "all 4 methods agree", "layer 2": "too close to tell, as a value is within 0.04 eV of zero", "layer 3": "all 4 methods agree"}, "first_layer's_change_of_the_surface_energy_J_per_m2": {"r²SCAN+rVV10": -2.25, "PBEsol": -2.28, "rev-vdW-DF2": -2.21, "RPBE": -1.91}, "first_layer's_binding_against_free_atoms_eV": {"r²SCAN+rVV10": 2.75, "PBEsol": 2.65, "rev-vdW-DF2": 2.16, "RPBE": 1.68}, "first_layer_buried_under_the_substrate's_top_layer_over_lying_on_it_eV": {"r²SCAN+rVV10": -0.33, "PBEsol": -0.28, "rev-vdW-DF2": -0.27, "RPBE": -0.34}, "free_atom's_unpaired_electrons": {"r²SCAN+rVV10": 0.0, "PBEsol": 0.0, "rev-vdW-DF2": 0.0, "RPBE": 0.0}, "bulk_metal_cohesive_energy_eV": {"r²SCAN+rVV10": 1.69, "PBEsol": 1.58, "rev-vdW-DF2": 1.1, "RPBE": 0.74}, "in_r²SCAN+rVV10": {"surface_cell_ang": [[2.751, 0.0], [0.0, 2.751]], "bulk_metal": "hcp, with a = 2.594 Å and c = 4.880 Å", "principal_strains_of_the_layers_percent": {"against fcc (100) at the same volume per atom": [1.2, 1.2]}, "clean_slab": {"work_function_eV": 5.13}, "with 1 layer": {"neighbours_beneath_from_the_first_layer_up": ["4 Pd at 2.53 Å, and straight above Pd at a depth of 3.64 Å"], "bader_charges_from_the_first_layer_up_e": [0.29], "Hirshfeld_moments_from_the_first_layer_up_muB": [0.0], "work_function_eV": 3.91, "atoms_ang": ["Pd 0.000 0.000 2.000", "Pd 1.376 1.376 3.945", "Pd 0.000 0.000 5.885", "Pd 1.376 1.376 7.839", "Pd 0.000 0.000 9.793", "Pd 1.376 1.376 11.741", "Pd 0.000 0.000 13.685", "Pd 1.376 1.376 15.641", "Pd 0.000 0.000 17.661", "Zn 1.376 1.376 19.283"]}, "with 2 layers": {"neighbours_beneath_from_the_first_layer_up": ["4 Pd at 2.57 Å, and straight above Pd at a depth of 3.68 Å", "4 Zn at 2.69 Å, and straight above Pd at a depth of 3.54 Å"], "bader_charges_from_the_first_layer_up_e": [0.3, -0.02], "Hirshfeld_moments_from_the_first_layer_up_muB": [0.0, 0.0], "work_function_eV": 4.23, "atoms_ang": ["Pd 0.000 0.000 2.000", "Pd 1.376 1.376 3.945", "Pd 0.000 0.000 5.884", "Pd 1.375 1.375 7.837", "Pd 0.000 0.000 9.791", "Pd 1.375 1.375 11.740", "Pd -0.001 -0.001 13.681", "Pd 1.375 1.375 15.642", "Pd -0.001 -0.001 17.644", "Zn 1.374 1.374 19.319", "Zn 2.750 2.750 21.182"]}, "with 3 layers": {"neighbours_beneath_from_the_first_layer_up": ["4 Pd at 2.58 Å, and straight above Pd at a depth of 3.69 Å", "4 Zn at 2.69 Å, and straight above Pd at a depth of 3.55 Å", "4 Zn at 2.67 Å, and straight above Zn at a depth of 3.69 Å"], "bader_charges_from_the_first_layer_up_e": [0.3, -0.03, 0.01], "Hirshfeld_moments_from_the_first_layer_up_muB": [0.0, 0.0, 0.0], "work_function_eV": 4.36, "atoms_ang": ["Pd 0.000 0.000 2.000", "Pd 1.376 1.376 3.945", "Pd 0.001 0.001 5.885", "Pd 1.377 1.377 7.838", "Pd 0.002 0.002 9.791", "Pd 1.378 1.378 11.740", "Pd 0.003 0.003 13.680", "Pd 1.379 1.379 15.639", "Pd 0.004 0.004 17.637", "Zn 1.379 1.379 19.329", "Zn 2.755 2.755 21.192", "Zn 4.130 4.130 23.016"]}, "with the buried layer": {"top_atoms_ang": ["Pd 0.000 0.000 13.693", "Pd 1.376 1.376 15.686", "Zn 0.000 0.000 17.427", "Pd 1.376 1.376 19.123"]}}, "notes_on_the_results": {"doubts": ["The program questioned the state or energy of the stack of 1 in RPBE (unconfirmed_state), the stack of 2 in RPBE (unconfirmed_state), the stack of 3 in r²SCAN+rVV10 (unconfirmed_state), the stack of 3 in RPBE (unconfirmed_state), the buried layer in RPBE (unconfirmed_state) and the clean slab in RPBE (unconfirmed_state).", "The clean slab is magnetic in r²SCAN+rVV10 and RPBE, which may be an artefact, and the energies there include whatever of that magnetism the metal quenches."]}, "run_times": ["r²SCAN+rVV10 relaxation of a bulk metal in the DFT code, 2 runs (1 to 2 atoms): 9 to 10 s each on 8 vCPUs (AMD EPYC).", "r²SCAN+rVV10 relaxation of a clean slab (9 atoms): 262 s on 16 vCPUs (AMD EPYC).", "r²SCAN+rVV10 relaxation of whole layers, with the search for lower states, in the DFT code, 6 runs (10 to 12 atoms): 250 to 523 s each on 8 vCPUs (AMD EPYC).", "r²SCAN+rVV10 relaxation of whole layers from a shifted start, with no symmetry, in the DFT code, 8 runs (10 to 12 atoms): 144 to 377 s each on 8 vCPUs (AMD EPYC, Intel Xeon).", "PBEsol relaxation of a bulk metal in the DFT code, 2 runs (1 to 2 atoms): 7 to 8 s each on 8 vCPUs (AMD EPYC).", "PBEsol relaxation of a clean slab (9 atoms): 21 s on 16 vCPUs (AMD EPYC).", "PBEsol relaxation of whole layers, with the search for lower states, in the DFT code, 4 runs (10 to 12 atoms): 192 to 258 s each on 8 vCPUs (AMD EPYC, Intel Xeon).", "PBEsol relaxation of whole layers from a shifted start, with no symmetry, in the DFT code, 4 runs (10 to 12 atoms): 46 to 71 s each on 8 vCPUs (AMD EPYC).", "rev-vdW-DF2 relaxation of a bulk metal in the DFT code, 2 runs (1 to 2 atoms): 9 to 12 s each on 8 vCPUs (AMD EPYC).", "rev-vdW-DF2 relaxation of a clean slab (9 atoms): 27 s on 16 vCPUs (AMD EPYC).", "rev-vdW-DF2 relaxation of whole layers, with the search for lower states, in the DFT code, 4 runs (10 to 12 atoms): 213 to 273 s each on 8 vCPUs (AMD EPYC).", "rev-vdW-DF2 relaxation of whole layers from a shifted start, with no symmetry, in the DFT code, 4 runs (10 to 12 atoms): 59 to 100 s each on 8 vCPUs (AMD EPYC).", "RPBE relaxation of a bulk metal in the DFT code, 2 runs (1 to 2 atoms): 8 to 12 s each on 8 vCPUs (AMD EPYC).", "RPBE relaxation of a clean slab (9 atoms): 18 s on 16 vCPUs (AMD EPYC).", "RPBE relaxation of whole layers, with the search for lower states, in the DFT code, 4 runs (10 to 12 atoms): 192 to 361 s each on 8 vCPUs (AMD EPYC, Intel Xeon).", "RPBE relaxation of whole layers from a shifted start, with no symmetry, in the DFT code, 4 runs (10 to 12 atoms): 103 to 171 s each on 8 vCPUs (AMD EPYC).", "r²SCAN+rVV10 single point of a clean slab, with the search for lower states, in the DFT code (9 atoms): 216 s on 16 vCPUs (AMD EPYC).", "r²SCAN+rVV10 states of a free atom in the DFT code (1 atoms): 23 s on 8 vCPUs (AMD EPYC).", "PBEsol single point of a clean slab, with the search for lower states, in the DFT code (9 atoms): 96 s on 16 vCPUs (AMD EPYC).", "PBEsol states of a free atom in the DFT code (1 atoms): 11 s on 8 vCPUs (AMD EPYC).", "rev-vdW-DF2 single point of a clean slab, with the search for lower states, in the DFT code (9 atoms): 69 s on 16 vCPUs (AMD EPYC).", "rev-vdW-DF2 states of a free atom in the DFT code (1 atoms): 14 s on 8 vCPUs (AMD EPYC).", "RPBE single point of a clean slab, with the search for lower states, in the DFT code (9 atoms): 121 s on 16 vCPUs (AMD EPYC).", "RPBE states of a free atom in the DFT code (1 atoms): 7 s on 8 vCPUs (AMD EPYC)."]}